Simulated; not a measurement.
{"solid": "MoF6", "about": "A crystal that was tested as a rival to conductors in their atomic layer deposition. It may be unstable, or no solid at these temperatures. It was relaxed from 2 structures of databases, of which the lowest goes on, with no shaking. No other forms were searched, so this needn't be the lowest or the usual one.", "method": "Plane-wave PAW DFT, with no Hubbard U or spin–orbit coupling. rev-vdW-DF2 made the structures, and the other functionals are single points on those. Each energy had a search for lower electronic states, and is extrapolated to no smearing. optB88-vdW is close kin to rev-vdW-DF2, so their agreement shows little, and RPBE has no dispersion, which leaves layered and molecular crystals strained or unbound. Every functional's thermal terms come from rev-vdW-DF2's harmonic phonons (by phonopy), at a fixed volume, with no electronic, magnetic or configurational entropy. Melting, sublimation and other changes of phase are ignored.", "lab_check": "This sort of solid hasn't been checked against measurements here.", "formation_in_eV_an_atom": {"from": "solid Mo and F₂ as an ideal gas at 1 bar", "static_energy": {"rev-vdW-DF2": -2.581, "r²SCAN+rVV10": -2.707, "optB88-vdW": -2.65, "RPBE": -2.447}, "agreement_on_that": "The methods agree on the sign, and range over 0.26 eV an atom, or 10% of their mean.", "enthalpy_at_298_K": {"rev-vdW-DF2": -2.561, "r²SCAN+rVV10": -2.686, "optB88-vdW": -2.63, "RPBE": -2.426}, "free_energy_at_200_°C": {"rev-vdW-DF2": -2.261, "r²SCAN+rVV10": -2.386, "optB88-vdW": -2.33, "RPBE": -2.126}, "free_energy_at_300_°C": {"rev-vdW-DF2": -2.199, "r²SCAN+rVV10": -2.325, "optB88-vdW": -2.269, "RPBE": -2.065}, "free_energy_at_400_°C": {"rev-vdW-DF2": -2.139, "r²SCAN+rVV10": -2.264, "optB88-vdW": -2.208, "RPBE": -2.005}}, "in_rev-vdW-DF2": {"space_group": "Pnma (62)", "volume_in_Å³_an_atom": 14.95, "shortest_distances_in_Å": {"F–F": 2.602, "F–Mo": 1.841}, "structure": {"cell": {"a_Å": 9.533, "b_Å": 8.7, "c_Å": 5.048, "alpha": 90.0, "beta": 90.0, "gamma": 90.0}, "fractional_positions": "Mo 0.3724 0.7500 0.5865; Mo 0.1276 0.2500 0.0865; Mo 0.6276 0.2500 0.4135; Mo 0.8724 0.7500 0.9135; F 0.5131 0.2500 0.7075; F 0.2378 0.3997 0.9346; F 0.7378 0.1003 0.5654; F 0.0131 0.2500 0.7925; F 0.7416 0.2500 0.1183; F 0.2622 0.8997 0.4346; F 0.7584 0.7500 0.6183; F 0.2378 0.1003 0.9346; F 0.2416 0.2500 0.3817; F 0.9828 0.6005 0.7603; F 0.7622 0.8997 0.0654; F 0.0172 0.3995 0.2397; F 0.2584 0.7500 0.8817; F 0.7378 0.3997 0.5654; F 0.9828 0.8995 0.7603; F 0.4828 0.6005 0.7397; F 0.9869 0.7500 0.2075; F 0.4869 0.7500 0.2925; F 0.2622 0.6003 0.4346; F 0.4828 0.8995 0.7397; F 0.5172 0.1005 0.2603; F 0.5172 0.3995 0.2603; F 0.0172 0.1005 0.2397; F 0.7622 0.6003 0.0654"}, "other_forms": [{"space_group": "Im-3m (229)", "higher_by_eV_an_atom": 0.026}], "phonons": {"atoms_in_the_supercell": 56, "highest_in_cm⁻¹_with_no_LO–TO_splitting": 746, "zero_point_energy_in_eV_an_atom": 0.057, "entropy_at_298_K_in_J/K_a_mole_of_formula_units": 205.2}}, "Kohn–Sham_gap_in_eV_on_the_k-mesh,_which_can_miss_the_band_edges_or_a_crossing": {"rev-vdW-DF2": 4.06, "r²SCAN+rVV10": 4.44, "optB88-vdW": 4.07, "RPBE": 4.1}, "doubts": ["Some of these results are doubtful; see the notes after them."], "notes_on_the_results": {"doubts": ["1.2% of its modes are imaginary, down to 26i cm⁻¹, so either this structure would distort or the supercell or its k-mesh is too small. They count as 50 cm⁻¹, which makes its entropy doubtful."]}, "run_times": ["rev-vdW-DF2 relaxation of a crystal, 2 runs (7 to 28 atoms): 6 to 11 s each on 16 vCPUs (AMD EPYC).", "rev-vdW-DF2 single point, with a search for lower electronic states, 2 runs (7 to 28 atoms): 6 to 13 s each on 16 vCPUs (AMD EPYC).", "r²SCAN+rVV10 single point, with a search for lower electronic states (28 atoms): 25 s on 16 vCPUs (AMD EPYC).", "optB88-vdW single point, with a search for lower electronic states (28 atoms): 15 s on 16 vCPUs (AMD EPYC).", "RPBE single point, with a search for lower electronic states (28 atoms): 9 s on 16 vCPUs (AMD EPYC).", "rev-vdW-DF2 forces for phonopy's finite displacements, in the DFT code (56 atoms): 102 s on 16 vCPUs (AMD EPYC)."]}